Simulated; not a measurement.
{"formula": "Fr2ZnSe2", "space_group": "Ibam", "property": "effective masses", "method": {"name": "r²SCAN+rVV10 without spin–orbit coupling or phonons, as the bare bands' conductivity masses, averaged over each edge's carriers at 300 K", "program": "The DFT code and BoltzTraP2 26.3.1", "known_error": "In our tests against HSE06 with spin–orbit coupling, r²SCAN's mean masses were 8% off for the electrons of 12 semiconductors and 13% off for the holes of nine, which were mostly too light."}, "notes": ["A carrier's mass is the harmonic mean over directions.", "The distance to the next band is the least at one k-point, among the states within 0.1 eV of the edge.", "Spin–orbit coupling on its heavy atoms can change the masses markedly.", "Coordinates of k are in the reciprocal axes of the conventional cell.", "The remaining notes are on the crystal's structure and ground state.", "Nearly all the compounds of Fr from which the hull is built are copies of like elements' compounds, so a missing competing phase is likelier than usual.", "The gap in r²SCAN+rVV10 is typically 20 to 30% too narrow, by our tests."], "values": {"electron_mass_mₑ": 0.22, "electron_masses_by_direction_mₑ": {"along c": 0.2, "along a": 0.22, "along b": 0.23}, "electron_density_of_states_mass_mₑ": 0.21, "effective_density_of_conduction_states_at_300_K_per_cm3": 2.4e+18, "conduction_bottom_at": "Γ", "distance_to_the_next_conduction_band_eV": 1.53, "hole_mass_mₑ": 2.1, "hole_masses_by_direction_mₑ": {"along c": 1.4, "along a": 1.5, "along b": 11}, "hole_density_of_states_mass_mₑ": 4.7, "effective_density_of_valence_states_at_300_K_per_cm3": 2.6e+20, "valence_top_at": "near k = (0, 0.84, 0.26)", "distance_to_the_next_valence_band_eV": 0.02}, "structure": {"cell": {"a": 7.497, "b": 14.561, "c": 6.671}, "sites": [["Fr", "8j", 0.1693, 0.351, 0], ["Zn", "4a", 0, 0, 0.25], ["Se", "8j", 0.1721, 0.0929, 0]], "relaxed_in": "r²SCAN+rVV10", "starting_structure": "a guess, made by putting other elements into another crystal's structure, with its cell estimated from like compounds, by learned potentials and a fit to DFT's volumes"}, "ground_state": {"method": "r²SCAN+rVV10", "program": "dft", "energy_above_hull_meV_per_atom": 0, "magnetic_order": "none"}, "run_times": {"this_property": ["r²SCAN+rVV10 single point with band energies, 2 runs (10 atoms, 32 k-points): 45 s (bands at 1 k-point) and 66 s (bands at 32 k-points) on 4 vCPUs (Intel Xeon).", "r²SCAN+rVV10 single point with band energies, 5 runs (10 atoms, 32 k-points): from 34 s (bands at 210 k-points) to 68 s (bands at 320 k-points) on 16 vCPUs (Intel Xeon), summing to 4.1 min.", "BoltzTraP2, band interpolation and Boltzmann transport (10 atoms, 5 bands, 561 irreducible k-points): 10 s on 4 vCPUs (AMD EPYC).", "Together these used 74 vCPU-minutes."]}}